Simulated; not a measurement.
{"property": "nucleation of a metal on a surface: a small cluster, flat against heaped", "metal": "Rh", "atoms": 6, "substrate": "Mo(110)", "series": ["Rh clusters on Mo(110), by the number of atoms", "Clusters of 6 atoms on Mo(110), by the metal", "Clusters of 6 Rh atoms, by the substrate"], "slab": "The slab was cut from the bulk crystal, and its lowest 48 atoms are held. Its cell has 96 atoms.", "method": "Plane-wave PAW DFT, with a dipole correction, a 3×3 k-mesh and 0.15 eV of Gaussian smearing, from which the energies are extrapolated to none. r²SCAN+rVV10 (cutoff 450 eV) chose the structures. RPBE (420 eV) and PBEsol (420 eV) relaxed those again wherever they give a value, with no wider search. Each of these has its own lattice constant. In the DFT code each final energy had a search for lower electronic states with collinear spins, which doesn't try every magnetic order. There is no spin–orbit, zero-point or thermal term, and no vibrations were calculated. The free atom is in each method's lowest state, which needn't be the real atom's.", "search": "The learned potentials PET-MAD-S v1.6.0 and PET-OMat-S v1.0.0 (with D3) relaxed 200 random, grown and altered starts, and any that split or came within 4.3 Å of its periodic image was dropped. r²SCAN+rVV10 at 450 eV on a 2×2 k-mesh shifted off Γ began to relax 13 of their low structures, and went on with 7, of which 3 had the full settings. A potential also chose some of the relaxations' steps, but every structure here ends on DFT's own forces (at most 0.06 eV/Å, or 0.08 in the other relaxed methods).", "definitions": "A cluster is heaped if an atom sits on top of others, or stands over 1.2 Å above one and clearly further from the slab, so an upright one counts. Any other is called flat, and can be tilted, puckered or even three-dimensional. Either may be a saddle. One under which a bond of the slab has parted counts apart, as reacted. Reactions, alloying and defects weren't searched for. But for their difference, the energies are of the lower of flat and heaped, and a positive binding is a gain.", "known_errors": "This method missed our own marks against measurements. In r²SCAN+rVV10, dimers' binding on metals had a median error of 47% (0.09 eV; always guessing the measured median gives 34%), too strong in 6 of 14, with the right sign in 10 of 11 changes over 0.1 eV. Lone atoms' binding, nearly all on metals, had a median error of 26% (0.53 eV; always guessing the measured median gives 15%), too strong in 21 of 26, with the right sign in 48 of 62 changes over 0.1 eV. Whether the flat cluster of six is the lower gave the observed wetting in 50 of 59 pairs, and wrongly said 'wets' in 9 and 'does not wet' in 0, while guessing that metals alone are wetted gets 50. No nitride, silica or passivated face was among these. A search of twice the effort from another seed, on 25 random pairs of this sort, ended over 0.1 eV lower for 8 of 129 structures and as much higher for 1 (by at most 1.2 eV, or 11% of that one's binding against free atoms). It found 6 forms that the first hadn't, and missed 3. With a denser mesh (and a metal one layer thicker) or a wider sheet, the binding per atom of 12 clusters of four against free atoms moved by at most 0.09 eV (2%). Heaped less flat moved by at most 0.11 eV (10% of its mean size), but for one case whose new search missed the lowest heap, by 2.0 eV.", "energies_eV": {"heaped less flat, for the whole cluster (positive if flat is lower)": {"r²SCAN+rVV10": 2.91, "RPBE": 2.79, "PBEsol": 2.73}, "binding per atom, against lone adatoms": {"r²SCAN+rVV10": 0.18, "RPBE": 0.11, "PBEsol": 0.21}, "binding of the last atom, against a lone adatom": {"r²SCAN+rVV10": 0.22, "RPBE": 0.13, "PBEsol": 0.26}, "energy per atom over the bulk metal": {"r²SCAN+rVV10": -0.38, "RPBE": -0.57, "PBEsol": -0.32}, "binding per atom, against free atoms": {"r²SCAN+rVV10": 6.17, "RPBE": 5.56, "PBEsol": 7.0}, "binding against two clusters, of 4 and 2 atoms": {"r²SCAN+rVV10": 0.45, "RPBE": 0.33, "PBEsol": 0.48}, "binding against two clusters, of 3 and 3 atoms": {"r²SCAN+rVV10": 0.49, "RPBE": 0.38, "PBEsol": 0.51}}, "agreement_on_the_sign": {"heaped less flat, for the whole cluster (positive if flat is lower)": "all 3 methods agree", "binding per atom, against lone adatoms": "all 3 methods agree"}, "structures_in_r²SCAN+rVV10": {"surface_cell_ang": [[10.89, -7.7], [7.26, 10.27]], "flat": {"shape": "a line", "raised_atoms": 0, "distances_between_neighbours_ang": [2.76, 2.76, 2.76, 2.76, 2.77], "each_atom's_nearest_in_the_slab_ang": ["Mo 2.42, Mo 2.50, Mo 2.76", "Mo 2.47, Mo 2.47, Mo 2.75, Mo 2.83", "Mo 2.46, Mo 2.46, Mo 2.78, Mo 2.82", "Mo 2.46, Mo 2.46, Mo 2.78, Mo 2.82", "Mo 2.47, Mo 2.47, Mo 2.75, Mo 2.84", "Mo 2.42, Mo 2.50, Mo 2.76"], "heights_over_the_clean_slab's_highest_atom_but_H_ang": [1.86, 1.86, 1.87, 1.87, 1.86, 1.86], "largest_move_of_a_slab_atom_but_H_ang": 0.18, "bader_charge_e": -3.61, "atoms'_Hirshfeld_moments_muB": [0.0, 0.0, 0.0, 0.0, 0.0, 0.0], "moment_of_the_cell_muB": 0.0, "work_function_eV": 4.34, "binding_within_the_cluster_lifted_off_and_frozen_eV": 7.34, "binding_of_that_frozen_cluster_to_the_slab_eV": 29.68, "distance_to_its_periodic_image_ang": 5.0, "atoms_from_its_middle_ang": ["Rh -6.91 -0.02 0.00", "Rh -4.14 0.04 0.00", "Rh -1.38 0.02 0.01", "Rh 1.38 -0.02 0.01", "Rh 4.14 -0.04 0.00", "Rh 6.91 0.02 0.00"], "nearest_slab_atoms_ang": ["Mo 7.77 1.36 -1.82", "Mo -7.78 -1.36 -1.82", "Mo 2.40 1.34 -1.77", "Mo -2.41 -1.34 -1.77", "Mo -0.32 1.35 -1.77", "Mo 0.31 -1.35 -1.77", "Mo 3.05 -1.36 -1.78", "Mo -3.05 1.36 -1.78", "Mo -5.09 -1.38 -1.80", "Mo 5.09 1.38 -1.79", "Mo -5.79 1.34 -1.78", "Mo 5.79 -1.34 -1.78", "Mo -8.55 1.27 -1.81", "Mo 8.55 -1.27 -1.81"]}, "heaped": {"shape": "three-dimensional", "raised_atoms": 1, "distances_between_neighbours_ang": [2.49, 2.54, 2.58, 2.58, 2.62, 2.68, 2.69, 2.73, 2.89, 3.03], "each_atom's_nearest_in_the_slab_ang": ["Mo 3.48", "Mo 2.46, Mo 2.58, Mo 2.64", "Mo 2.47, Mo 2.58, Mo 2.66", "Mo 2.43, Mo 2.52, Mo 2.77", "Mo 2.42, Mo 2.52, Mo 2.63", "Mo 2.43, Mo 2.55, Mo 2.77"], "heights_over_the_clean_slab's_highest_atom_but_H_ang": [3.64, 1.98, 2.02, 1.88, 1.88, 1.93], "largest_move_of_a_slab_atom_but_H_ang": 0.2, "bader_charge_e": -2.5, "atoms'_Hirshfeld_moments_muB": [0.0, 0.0, 0.0, 0.0, 0.0, 0.0], "moment_of_the_cell_muB": 0.0, "work_function_eV": 4.5, "binding_within_the_cluster_lifted_off_and_frozen_eV": 14.3, "binding_of_that_frozen_cluster_to_the_slab_eV": 19.81, "distance_to_its_periodic_image_ang": 8.0, "atoms_from_its_middle_ang": ["Rh 0.06 0.53 1.42", "Rh 1.63 -0.67 -0.24", "Rh -1.40 -0.68 -0.20", "Rh 1.24 1.93 -0.34", "Rh -0.05 -3.01 -0.34", "Rh -1.48 1.90 -0.29"], "nearest_slab_atoms_ang": ["Mo 1.15 -2.06 -2.21", "Mo 2.09 3.22 -2.21", "Mo -0.66 3.21 -2.16", "Mo -1.66 -2.10 -2.21", "Mo -0.70 -4.64 -2.14", "Mo 0.11 0.48 -2.06", "Mo -2.61 0.53 -2.13", "Mo 2.92 0.59 -2.09", "Mo -3.38 3.12 -2.13", "Mo 3.80 -1.95 -2.15", "Mo 2.02 -4.60 -2.18"]}}, "lone_adatom": {"binding_against_the_free_atom_eV": {"r²SCAN+rVV10": 5.99, "RPBE": 5.45, "PBEsol": 6.79}, "in_r²SCAN+rVV10": {"each_atom's_nearest_in_the_slab_ang": ["Mo 2.43, Mo 2.43"], "heights_over_the_clean_slab's_highest_atom_but_H_ang": [1.83], "largest_move_of_a_slab_atom_but_H_ang": 0.09, "bader_charge_e": -0.66, "atoms'_Hirshfeld_moments_muB": [0.0], "moment_of_the_cell_muB": 0.0, "work_function_eV": 4.6}}, "free_atom's_unpaired_electrons": {"r²SCAN+rVV10": 3.0, "RPBE": 3.0, "PBEsol": 3.0}, "bulk_metal_cohesive_energy_eV": {"r²SCAN+rVV10": 5.79, "RPBE": 4.99, "PBEsol": 6.68}, "clean_slab_in_r²SCAN+rVV10": {"work_function_eV": 4.75}, "other_runs": "Those of the lone adatom, the clean slab and the other references are in this pair's record of two atoms, and each smaller cluster's in its own.", "run_times": ["search for a cluster's structures on the learned potential PET-MAD-S v1.6.0 (102 atoms): 807 s on 8 vCPUs (AMD EPYC).", "search for a cluster's structures on the learned potential PET-OMat-S v1.0.0 (102 atoms): 589 s on 8 vCPUs (AMD EPYC).", "r²SCAN+rVV10 points of a first look at a cluster (first steps chosen on PET-MAD-S v1.6.0, corrected to them), in the DFT code, 7 runs (102 atoms): 369 to 757 s each on 16 vCPUs (AMD EPYC, Intel Xeon).", "r²SCAN+rVV10 points of a first look at a cluster (first steps chosen on PET-OMat-S v1.0.0, corrected to them), in the DFT code, 6 runs (102 atoms): 268 to 469 s each on 16 vCPUs (AMD EPYC, Intel Xeon).", "r²SCAN+rVV10 points that relax a cluster (first steps chosen on PET-OMat-S v1.0.0, corrected to them), in the DFT code (102 atoms): 952 s on 8 vCPUs (Intel Xeon).", "r²SCAN+rVV10 points that relax a cluster (first steps chosen on PET-MAD-S v1.6.0, corrected to them), in the DFT code, 4 runs (102 atoms): 97 to 302 s each on 8 vCPUs (AMD EPYC, Intel Xeon).", "r²SCAN+rVV10 points that relax a cluster (first steps chosen on PET-OMat-S v1.0.0, corrected to them), in the DFT code, 2 runs (102 atoms): 532 to 3,500 s each on 16 vCPUs (AMD EPYC, Intel Xeon).", "r²SCAN+rVV10 points that relax a cluster, with the search for lower states (first steps chosen on PET-OMat-S v1.0.0, corrected to them), in the DFT code (102 atoms): 752 s on 32 vCPUs (AMD EPYC).", "r²SCAN+rVV10 points that relax a cluster, with the search for lower states (first steps chosen on PET-MAD-S v1.6.0, corrected to them), in the DFT code, 2 runs (102 atoms): 516 to 1,078 s each on 32 vCPUs (AMD EPYC).", "RPBE points that relax a cluster, with the search for lower states (first steps chosen on PET-OMat-S v1.0.0, corrected to them), in the DFT code (102 atoms): 411 s on 32 vCPUs (AMD EPYC).", "PBEsol points that relax a cluster, with the search for lower states (first steps chosen on PET-OMat-S v1.0.0, corrected to them), in the DFT code (102 atoms): 217 s on 32 vCPUs (AMD EPYC).", "r²SCAN+rVV10 single points of a cluster lifted off its slab, with the search for lower states, in the DFT code, 2 runs (6 atoms): 734 to 3,874 s each on 8 vCPUs (AMD EPYC, Intel Xeon).", "RPBE points that relax a cluster, with the search for lower states (first steps chosen on PET-MAD-S v1.6.0, corrected to them), in the DFT code (102 atoms): 533 s on 32 vCPUs (Intel Xeon).", "PBEsol points that relax a cluster, with the search for lower states (first steps chosen on PET-MAD-S v1.6.0, corrected to them), in the DFT code (102 atoms): 298 s on 32 vCPUs (AMD EPYC)."]}